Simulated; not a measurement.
{"material": "P6₃mc GaN(0001)A on R-3m CdCl₂(0001)", "family": "junctions of semiconductors and insulators", "design": {"substrate": "CdCl2", "film": "GaN", "fit": 1}, "method": "One abrupt interface between two stoichiometric slabs in vacuum, at 0 K, with the film strained to the substrate. Indices are on the axes of each space group's standard setting. Each crystal was relaxed beforehand in r²SCAN+rVV10 in VASP. The learned potential PET-MAD ranked its faces and endings, and with D3 chose the arrangement, and but for magnetic metals and some other magnets set the film's thinning and inner displacements and each slab's far face, which DFT holds as they are. r²SCAN+rVV10 in our DFT code (PAW, 480 eV, dipole correction) relaxed up to 6 Å on each side of the interface, and the same atoms of each slab alone, for up to three pairs of endings. The values are those of the pair with the highest work of separation less the cost of its two cuts, which is the potential's less what the bare slabs gain in DFT. Band edges are those of the unstrained bulk crystals in HSE06, plus any spin–orbit shift from r²SCAN in VASP, lined up by the atoms' potentials in each slab's middle, and followed to the interface along any field there.", "check_against_measurements": {"summary": "The valence offsets were compared with published measurements on 103 pairs, whatever face was measured, and the conduction offsets on 40, many of them derived from measured gaps. They were 0.91 and 0.93 eV off (root mean square). Half of the valence offsets were within 0.38 eV, but 19 missed by over 1 eV, and the worst by 3.9 eV. Sorted afterwards, those with a face that is said to be made neutral by a partly filled plane, or with a warning of a field, did no better than predicting no change, and those with a gap of over 6 eV were about 1.2 eV off. The work and the dipole are unchecked. About a fifth of the library was added after this comparison: most of its magnets, ordered alloys and semimetals, every crystal of over 24 atoms, and those with Pr, Nd or a noble gas.", "properties": {"valence offset": {"bar": "missed, with a mean error in a change of 0.92 eV, against a bar of 0.35 and 1.76 for predicting no change", "least_change_taken_as_resolved": "0.95 eV"}, "conduction offset": {"bar": "missed, with a mean error in a change of 0.70 eV, against a bar of 0.35 and 1.42 for predicting no change", "least_change_taken_as_resolved": "0.95 eV"}}}, "known_limit": "Our DFT code often warns that a k-mesh, which is shifted off Γ, lacks the crystal's symmetry. For 107 bulk crystals with that warning, the HSE06 gaps were within 0.1 eV of VASP's. Its effect on the slabs is untested.", "warnings": ["Nothing tests how far the two crystals would react in time, or whether this interface could be grown. Other faces, endings or oxygen contents can give very different values."], "caution": "Some of these results are doubtful; see the notes after them.", "substrate": {"formula": "CdCl2", "space_group": "R-3m", "lattice_lengths_A": [3.84, 3.84, 17.376], "face": "(0001)", "cells_in_the_ending": 1, "outer_planes_before_relaxing": "Cl, Cd at 1.4 Å, Cl at 2.9 Å", "on_the_relaxed_bare_face": "each element's outermost atom lies at a depth of 0.0 Å for Cl and 1.4 Å for Cd", "hse06_gap_eV": 4.86, "r2scan_rvv10_gap_without_spin_orbit_coupling_eV": 4.06, "spin_orbit_coupling_included": true, "bare_ionisation_energy_eV": 8.77, "bare_electron_affinity_eV": 3.91}, "film": {"formula": "GaN", "space_group": "P6_3mc", "lattice_lengths_A": [3.182, 3.182, 5.183], "face": "(0001)A", "cells_in_the_ending": 4, "outer_planes_before_relaxing": "N, Ga₄ at 2.0 Å, N₄ at 2.6 Å", "on_the_relaxed_bare_face": "each element's outermost atom lies at a depth of 0.0 Å for N and 1.0 Å for Ga", "note": "The lattice lengths are the unstrained crystal's, and the bare levels the strained film's.", "hse06_gap_eV": 3.2, "r2scan_rvv10_gap_without_spin_orbit_coupling_eV": 2.32, "spin_orbit_coupling_included": true, "bare_ionisation_energy_eV": 7.32, "bare_electron_affinity_eV": 4.13}, "fit": "4 cells of GaN(0001)A on 3 of CdCl₂(0001), with [2-1-10] along [10-10], in 38.3 Å² and 108 atoms; the film is strained by +4.5% and +4.5% in the plane and −2.1% along its normal", "values": {"valence_offset_eV": 0.41, "conduction_offset_eV": -1.25, "work_of_separation_J_per_m2": 0.92, "shortest_distance_across_A": 2.22, "interface_dipole_eV": -1.03, "alignment": "straddling (type I), with the lower conduction edge in GaN and the higher valence edge in GaN"}, "standard_errors": {}, "definitions": {"valence_offset_eV": "The film's valence edge less the substrate's.", "conduction_offset_eV": "The film's conduction edge less the substrate's.", "work_of_separation_J_per_m2": "The energy to part the interface into two relaxed slabs, with the film still strained.", "shortest_distance_across_A": "The shortest distance between an atom of the substrate and one of the film.", "interface_dipole_eV": "How far joining raises the film's levels against the substrate's, from where a common vacuum level puts them."}, "search": ["the learned potential PET-MAD, with D3's dispersion, relaxed 32 placings of 2 pairs of endings, and has a work of separation of 0.91 J/m² for this one", "CdCl₂ ends, before relaxing and in one cell of its face, in Cl, Cd at 1.4 Å, Cl at 2.9 Å", "GaN(0001)A is made neutral by a partly filled outer plane, and ends, before relaxing and in 4 cells of its face, in N, Ga₄ at 2.0 Å, N₄ at 2.6 Å"], "other_endings": ["in the same DFT with GaN ending in Ga₃, N₄ at 0.6 Å, Ga₄ at 2.6 Å, which ranks 0.86 J/m² behind: valence offset +3.05 eV, conduction offset +1.39 eV, dipole +0.34 eV and work of separation 0.29 J/m², with a bare ionisation energy of 6.06 eV for GaN and Ga–Cl nearest across (its joined cell's furthest atom, of Ga, moved 0.37 Å; less sure, for a field in a slab, next to no gap in the joined cell and states deep in a bare slab's gap)"], "bonding": "shortest distance across 2.22 Å (Ga–Cl, the film's atom first); contacts within 1.17 times their covalent radii and 0.7 Å of both atoms' shortest: Ga–Cl 7.8 per nm² at 2.22–2.23 Å, N–Cd 7.8 per nm² at 2.26 Å", "structure": {"cell_A": [[0.0, 6.651, 0.0], [-5.76, -3.326, 0.0], [0.0, 0.0, 57.6]], "symbols": "Cl Cd Cl Cl Cd Cl Cl Cd Cl Cl Cd Cl Cl Cd Cl Cl Cd Cl Cl Cd Cl Cl Cd Cl Cl Cd Cl Cl Cd Cl Cl Cd Cl Cl Cd Cl N N N Ga Ga Ga Ga N N N N Ga Ga Ga Ga N N N N Ga Ga Ga Ga N N N N Ga Ga Ga Ga N N N N Ga Ga Ga Ga N N N N Ga Ga Ga Ga N N N N Ga Ga Ga Ga N N N N Ga Ga Ga Ga N N N N Ga Ga Ga Ga N", "substrate_atoms": 36, "positions_from_the_learned_potential_A": [[-1.92, 1.11, 7.0], [-1.92, 3.32, 8.44], [-3.84, 2.22, 9.88], [-1.92, 3.33, 12.84], [-3.84, 2.22, 14.28], [-1.92, 1.11, 15.72], [-3.84, 2.22, 18.63], [-1.92, 1.11, 20.07], [-1.92, 3.33, 21.51], [-2.05, 0.97, 24.96], [-3.97, -0.55, 26.13], [-4.0, 1.32, 27.8], [-3.84, 4.43, 7.0], [-3.84, -0.0, 8.44], [-0.0, 2.22, 9.88], [-3.84, -0.0, 12.84], [-0.0, 2.22, 14.28], [-3.84, -2.22, 15.72], [-0.0, 2.22, 18.63], [-3.84, -2.22, 20.07], [-3.84, -0.0, 21.51], [-3.94, 4.31, 24.2], [-5.54, 3.39, 26.12], [-0.78, 2.46, 27.8], [-0.0, 4.43, 7.0], [-0.0, -0.0, 8.44], [-1.92, -1.11, 9.88], [-0.0, -0.0, 12.84], [-1.92, -1.11, 14.28], [-0.0, 4.43, 15.72], [-1.92, -1.11, 18.63], [-0.0, 4.43, 20.07], [-0.0, -0.0, 21.51], [-0.13, 4.3, 24.96], [-2.41, 3.39, 26.13], [-1.4, 5.76, 27.79], [-0.14, 4.27, 50.6], [-3.05, 2.59, 50.6], [-3.06, -0.7, 50.6], [-1.28, 5.66, 50.08], [-1.28, 2.87, 50.08], [-4.0, 0.95, 50.14], [-3.69, 4.27, 50.08], [-1.11, 5.95, 48.16], [-1.11, 2.59, 48.16], [-4.0, 0.95, 48.13], [-4.03, 4.27, 48.16], [-0.17, 0.95, 47.58], [-0.13, 4.27, 47.58], [-3.06, 2.58, 47.58], [-3.06, -0.68, 47.58], [-0.17, 0.95, 45.63], [-0.17, 4.27, 45.63], [-3.05, 2.61, 45.63], [-3.05, -0.72, 45.63], [-1.12, 5.94, 45.05], [-1.12, 2.61, 45.05], [-4.0, 0.95, 45.05], [-4.0, 4.27, 45.05], [-1.12, 5.94, 43.09], [-1.12, 2.61, 43.09], [-4.0, 0.95, 43.09], [-4.0, 4.28, 43.09], [-0.16, 0.95, 42.52], [-0.16, 4.27, 42.52], [-3.04, 2.61, 42.52], [-3.04, -0.71, 42.52], [-0.17, 0.95, 40.55], [-0.17, 4.27, 40.55], [-3.05, 2.61, 40.55], [-3.05, -0.72, 40.55], [-1.12, 5.94, 39.98], [-1.12, 2.61, 39.98], [-4.0, 0.95, 39.98], [-4.0, 4.27, 39.98], [-1.12, 5.94, 38.02], [-1.12, 2.61, 38.02], [-4.0, 0.95, 38.02], [-4.0, 4.28, 38.02], [-0.16, 0.95, 37.44], [-0.16, 4.27, 37.44], [-3.04, 2.61, 37.44], [-3.04, -0.71, 37.44], [-0.17, 0.95, 35.48], [-0.17, 4.27, 35.48], [-3.05, 2.61, 35.48], [-3.05, -0.72, 35.48], [-1.12, 5.94, 34.9], [-1.12, 2.61, 34.9], [-4.0, 0.95, 34.9], [-4.0, 4.27, 34.9], [-1.13, 5.94, 32.94], [-1.12, 2.6, 32.93], [-3.99, 0.95, 32.94], [-4.0, 4.27, 32.96], [-0.12, 0.94, 32.36], [-0.16, 4.27, 32.43], [-3.05, 2.64, 32.36], [-3.06, -0.74, 32.36], [-0.12, 0.93, 30.4], [-0.16, 4.27, 30.48], [-3.04, 2.65, 30.4], [-3.07, -0.74, 30.39], [-1.13, 5.94, 29.99], [-1.12, 2.6, 30.0], [-3.99, 0.95, 30.0], [-4.0, 4.28, 29.44], [-3.98, 4.29, 27.48]], "relaxed_positions_A": [[-1.92, 1.11, 7.0], [-1.92, 3.32, 8.44], [-3.84, 2.22, 9.88], [-1.92, 3.33, 12.84], [-3.84, 2.22, 14.28], [-1.92, 1.11, 15.72], [-3.84, 2.22, 18.63], [-1.92, 1.11, 20.07], [-1.92, 3.33, 21.51], [-2.04, 0.98, 24.95], [-3.97, -0.54, 26.11], [-3.99, 1.31, 27.8], [-3.84, 4.43, 7.0], [-3.84, -0.0, 8.44], [-0.0, 2.22, 9.88], [-3.84, 0.0, 12.84], [0.0, 2.22, 14.28], [-3.84, -2.22, 15.72], [0.0, 2.22, 18.63], [-3.84, -2.22, 20.07], [-3.84, 0.0, 21.51], [-3.94, 4.31, 24.21], [-5.54, 3.39, 26.1], [-0.79, 2.47, 27.79], [-0.0, 4.43, 7.0], [-0.0, -0.0, 8.44], [-1.92, -1.11, 9.88], [0.0, 0.0, 12.84], [-1.92, -1.11, 14.28], [0.0, 4.43, 15.72], [-1.92, -1.11, 18.63], [0.0, 4.43, 20.07], [0.0, 0.0, 21.51], [-0.12, 4.3, 24.94], [-2.4, 3.39, 26.11], [-1.39, 5.77, 27.79], [-0.13, 4.27, 50.6], [-3.04, 2.59, 50.6], [-3.05, -0.69, 50.6], [-1.27, 5.67, 50.08], [-1.27, 2.88, 50.08], [-3.99, 0.95, 50.14], [-3.68, 4.27, 50.08], [-1.1, 5.96, 48.16], [-1.1, 2.59, 48.16], [-3.99, 0.95, 48.13], [-4.02, 4.28, 48.16], [-0.16, 0.95, 47.58], [-0.12, 4.28, 47.58], [-3.05, 2.58, 47.58], [-3.05, -0.68, 47.58], [-0.16, 0.95, 45.63], [-0.16, 4.28, 45.63], [-3.04, 2.61, 45.63], [-3.04, -0.71, 45.63], [-1.11, 5.94, 45.05], [-1.11, 2.61, 45.05], [-4.0, 0.95, 45.05], [-4.0, 4.28, 45.05], [-1.11, 5.94, 43.09], [-1.11, 2.62, 43.09], [-3.99, 0.95, 43.09], [-3.99, 4.28, 43.09], [-0.15, 0.95, 42.52], [-0.15, 4.28, 42.52], [-3.03, 2.62, 42.52], [-3.03, -0.71, 42.52], [-0.16, 0.95, 40.55], [-0.16, 4.28, 40.55], [-3.04, 2.61, 40.55], [-3.04, -0.71, 40.55], [-1.11, 5.94, 39.98], [-1.11, 2.61, 39.98], [-4.0, 0.95, 39.98], [-4.0, 4.28, 39.98], [-1.11, 5.94, 38.02], [-1.11, 2.62, 38.02], [-3.99, 0.95, 38.02], [-3.99, 4.28, 38.02], [-0.15, 0.95, 37.44], [-0.15, 4.28, 37.44], [-3.03, 2.62, 37.44], [-3.03, -0.71, 37.44], [-0.16, 0.95, 35.48], [-0.16, 4.28, 35.48], [-3.04, 2.61, 35.48], [-3.04, -0.71, 35.48], [-1.11, 5.94, 34.9], [-1.11, 2.61, 34.9], [-4.0, 0.95, 34.9], [-4.0, 4.28, 34.9], [-1.12, 5.94, 32.94], [-1.11, 2.6, 32.94], [-3.99, 0.96, 32.94], [-3.99, 4.28, 32.97], [-0.12, 0.94, 32.36], [-0.15, 4.28, 32.42], [-3.04, 2.65, 32.36], [-3.06, -0.74, 32.36], [-0.12, 0.93, 30.4], [-0.15, 4.28, 30.48], [-3.03, 2.66, 30.4], [-3.07, -0.73, 30.4], [-1.12, 5.95, 29.99], [-1.11, 2.6, 29.99], [-3.98, 0.96, 29.99], [-3.99, 4.28, 29.42], [-3.98, 4.29, 27.46]], "largest_force_eV_per_A": 0.026}, "notes_on_the_results": {"warnings": ["Alone, the slab of GaN has states deep in its gap, as a face that isn't fully reconstructed does. Its bare levels, the dipole and the work may therefore be far from a real surface's, and so may the line-up where the crystals hardly bond.", "The joined cell has next to no gap in r²SCAN, so the offsets depend on how the states there are filled.", "Alone, the slab of GaN has rearranged, moving an atom of N by 2.1 Å. Its bare levels are that slab's, and the work is measured against it."]}, "run_times": ["structure search with the learned potential PET-MAD and D3 (108 atoms): 285 s on 16 vCPUs (AMD EPYC).", "r²SCAN+rVV10 potentials and edges of a bulk crystal in our DFT code, 2 runs (3 to 4 atoms): 5 to 6 s each on 16 vCPUs (AMD EPYC, Intel Xeon).", "HSE06 band edges of a bulk crystal in our DFT code, 2 runs (3 to 4 atoms): 5 to 9 s each on 16 vCPUs (AMD EPYC, Intel Xeon).", "r²SCAN+rVV10 relaxation of a slab in our DFT code, 5 runs (36 to 108 atoms): 26 to 2,261 s each on 16 vCPUs (AMD EPYC, Intel Xeon).", "r²SCAN+rVV10 single point of a slab in our DFT code, 5 runs (36 to 108 atoms): 22 to 448 s each on 16 vCPUs (AMD EPYC, Intel Xeon)."]}